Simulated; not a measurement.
{"subject": "Diffusion of B along the coincidence interface of W(001) with TiN(001)", "series": ["Solutes and the host's own atoms diffusing along the coincidence interface of W(001) with TiN(001), in which the moving element changes", "Diffusion of B along interfaces of W (bcc), in which the liner or cap changes"], "method": "Plane-wave PAW r²SCAN, at a cutoff of 510 eV, with no spin–orbit coupling, zero-point energy, tunnelling or entropy. The periodic cell has 143 sites and one defect, 9.0 Å from its images. Its size is fixed, as are the atoms at its second interface, 14.6 Å away through the W and 8.7 Å on the other side. The perfect crystal's cell has 128 sites, and meshes that are about as dense. A learned potential proposed the defect's forms and the hops between them, some of several atoms at once, from 4.5 Å into the W, where heights are negative, to 1.0 Å beyond the interface. The guest wasn't tried on the sites of the TiN or inside that, where it may lie lower. An optimiser of ours then relaxed on r²SCAN's forces the forms that might be lowest, and the forms and saddles of the lowest routes, aiming at 0.03 eV/Å, on 5 k-points and with a Gaussian smearing of 0.25 eV. Those runs had no spin. Hops in which atoms pass from site to site in a ring round the cell were left out. Each relaxed hop was traced from end to end, in steps that move no atom by more than about 1 Å, so a short one may have no points but its ends and its top. No frequencies were calculated. Each energy is a single point on 30 k-points, with a search for lower electronic states, extrapolated from a smearing of 0.15 eV. There the program solves a few k-points and interpolates to the rest, and the search's trials take a coarser mesh. The other methods are such single points on r²SCAN's deciding structures, on 30 k-points, scaled to their own volume of W: PBEsol (480 eV, lengths × 0.9952) and RPBE (480 eV, lengths × 1.0091). Lengths, charges and moments are r²SCAN's. A route is a chain of hops that carries B on without end, at least partly along the named direction, and its migration barrier is its highest point over that defect's lowest form. Each activation energy counts from the lowest state in its own cell, so where the interface binds the mover it can have a higher one than the crystal and still carry more. An activation energy adds the cost of forming that defect from the lowest state of B in the same cell, with the host's atoms taken from or given to the perfect crystal. B was made to travel only as an interstitial.", "known_errors": "In random cases without a gap, a second search, twice as hard and on another potential, changed the easiest direction's value by 0.03 eV on average (2% of the mean value), and by over 0.1 eV in 4 of 32, and the other direction's by 0.02 eV on average (1% of the mean value), and by over 0.1 eV in 3 of 32. In tests, mostly of metals' grain boundaries, a new search in a cell of about twice the area changed the easiest direction's value by 0.15 eV on average (8% of the mean value), and by over 0.1 eV in 7 of 12, and the other direction's by 0.13 eV on average (6% of the mean value), and by over 0.1 eV in 3 of 11. One ordered boundary or interface at 0 K isn't a real one, which is more disordered and has many routes.", "lab_check": "This sort missed its lab check, of activation energies along wires' interfaces. Differences between liners or caps were off by 0.39 eV, or 128% of their measured size. Real liners and caps are often amorphous, and ours are crystals.", "clean_interface": {"method": "r²SCAN", "surface_cells_of_wire_and_partner": [8, 9], "angle_between_their_shortest_lattice_vectors_deg": 45.0, "wire_strain_percent": 0, "partner_principal_strains_percent": [-0.2, -0.2], "wire_thickness_A": 14.6, "partner_thickness_A": 8.7, "wire_atoms_in_a_full_layer": 8, "wire_atoms_added_at_the_interface": -1, "wires_outer_layers": [{"atoms": 7, "spacing_from_the_partners_first_layer_A": 2.14}], "pairs_across_the_interface": {"W-N": {"shortest_A": 2.17, "within_2.8_A": {"pairs_per_nm2": 8.7, "mean_A": 2.23}}, "W-Ti": {"shortest_A": 2.57, "within_3.86_A": {"pairs_per_nm2": 39.8, "mean_A": 3.21}}}, "work_of_separation_J_m2": 2.54, "parted_face": "The faces keep the interface's own arrangement or number of atoms, so they aren't both perfect.", "work_of_adhesion_against_a_perfect_face_J_m2": 2.47, "work_of_parting_one_layer_within_the_wire_J_m2": 5.62, "found_by": "learned potentials' searches over translations and the number of the wire's atoms, with the lowest forms relaxed in r²SCAN. The orientation and termination were chosen, and the interface was kept sharp."}, "in_the_perfect_crystal": [{"defect": "B on a site", "searched": {"PET-MAD": {"starts": 5, "forms": 1}, "r²SCAN": {"forms": 1}}, "forms": [{"form": "A", "B": {"neighbours_A": {"W": [2.35, 2.35, 2.35, 2.35, 2.43]}, "next_atom_beyond_those_A": 3.24, "Voronoi_volume_A3": 14.9, "from_the_nearest_W_site_A": 0.78, "Bader_charge_e": -0.78}, "over_the_lowest_form_eV": {"r²SCAN": 0.0}}], "lowest_form_over_the_lowest_state_of_B_here_eV": {"r²SCAN": 0.6, "PBEsol": 0.4, "RPBE": 0.55}}, {"defect": "B as an interstitial", "searched": {"PET-MAD": {"starts": 18, "forms": 1, "paths": 9}, "r²SCAN": {"forms": 1, "paths": 1}}, "forms": [{"form": "A", "B": {"neighbours_A": {"W": [1.97, 1.97, 2.21, 2.21, 2.21, 2.21]}, "next_atom_beyond_those_A": 3.55, "Voronoi_volume_A3": 9.6, "Bader_charge_e": -1.27}, "over_the_lowest_form_eV": {"r²SCAN": 0.0}}], "lowest_form_over_the_lowest_state_of_B_here_eV": {"r²SCAN": 0.0, "PBEsol": 0.0, "RPBE": 0.0}, "main_hops": [{"hop": 1, "between_forms": ["A", "A"], "atoms_that_move_A": [["B", 1.58]], "B_at_the_top": {"neighbours_A": {"W": [2.03, 2.03, 2.03, 2.03]}, "next_atom_beyond_those_A": 2.79, "Voronoi_volume_A3": 10.5, "Bader_charge_e": -0.98}, "top_over_its_two_ends_eV": {"r²SCAN": [1.7, 1.7]}, "top_over_the_lowest_form_eV": {"r²SCAN": 1.7}}], "lowest_route_in_any_direction": {"hops_in_a_repeat": 2, "repeat_A": 3.17, "highest_hop": 1, "migration_barrier_eV": {"r²SCAN": 1.7, "PBEsol": 1.6, "RPBE": 1.57}}}], "at_the_interface": [{"defect": "B on a site", "searched": {"PET-MAD": {"starts": 39, "forms": 23}, "r²SCAN": {"forms": 1}}, "forms": [{"form": "A", "B": {"height_A": -1.86, "neighbours_A": {"W": [2.29, 2.29, 2.34, 2.34, 2.34], "Ti": [2.33]}, "next_atom_beyond_those_A": 3.08, "Voronoi_volume_A3": 13.0, "from_the_nearest_W_site_A": 0.9, "Bader_charge_e": -1.24}, "over_the_lowest_form_eV": {"r²SCAN": 0.0}}], "lowest_form_over_the_lowest_state_of_B_here_eV": {"r²SCAN": 0.95, "PBEsol": 1.36, "RPBE": 0.9}}, {"defect": "B as an interstitial", "searched": {"PET-MAD": {"starts": 224, "forms": 67, "paths": 328}, "r²SCAN": {"forms": 12, "paths": 13, "further_tops_looked_at": 9}}, "forms": [{"form": "A", "B": {"height_A": -0.21, "neighbours_A": {"N": [1.47]}, "next_atom_beyond_those_A": 2.38, "Voronoi_volume_A3": 9.8, "Bader_charge_e": -0.05}, "over_the_lowest_form_eV": {"r²SCAN": 0.0}}, {"form": "B", "B": {"height_A": -1.81, "neighbours_A": {"W": [2.35, 2.35, 2.39, 2.39, 2.39], "Ti": [2.39]}, "next_atom_beyond_those_A": 2.83, "Voronoi_volume_A3": 13.2, "Bader_charge_e": -1.19}, "over_the_lowest_form_eV": {"r²SCAN": 0.79}}, {"form": "C", "B": {"height_A": -1.02, "neighbours_A": {"W": [2.03, 2.05, 2.19, 2.25], "Ti": [2.21]}, "next_atom_beyond_those_A": 2.71, "Voronoi_volume_A3": 11.5, "Bader_charge_e": -1.02}, "over_the_lowest_form_eV": {"r²SCAN": 2.26}}, {"form": "D", "B": {"height_A": -1.0, "neighbours_A": {"W": [2.04, 2.04, 2.18, 2.26], "Ti": [2.21]}, "next_atom_beyond_those_A": 2.65, "Voronoi_volume_A3": 11.5, "Bader_charge_e": -1.0}, "over_the_lowest_form_eV": {"r²SCAN": 2.31}}, {"form": "E", "B": {"height_A": -0.76, "neighbours_A": {"W": [2.07, 2.14, 2.16, 2.27], "Ti": [2.15, 2.39], "N": [2.43, 2.58]}, "next_atom_beyond_those_A": 3.29, "Voronoi_volume_A3": 10.7, "Bader_charge_e": -1.16}, "over_the_lowest_form_eV": {"r²SCAN": 2.44}}, {"form": "F", "B": {"height_A": -0.81, "neighbours_A": {"W": [2.06, 2.11, 2.12, 2.26], "Ti": [2.12, 2.34], "N": [2.45, 2.59]}, "next_atom_beyond_those_A": 3.22, "Voronoi_volume_A3": 10.2, "Bader_charge_e": -1.19}, "over_the_lowest_form_eV": {"r²SCAN": 2.71}}], "lowest_form_over_the_lowest_state_of_B_here_eV": {"r²SCAN": 0.0, "PBEsol": 0.0, "RPBE": 0.0}, "main_hops": [{"hop": 1, "between_forms": ["B", "E"], "atoms_that_move_A": [["B", 2.48]], "B_at_the_top": {"height_A": -0.91, "neighbours_A": {"W": [2.06, 2.17, 2.18], "Ti": [2.19]}, "next_atom_beyond_those_A": 2.51, "Voronoi_volume_A3": 12.9, "Bader_charge_e": -0.96}, "top_over_its_two_ends_eV": {"r²SCAN": [2.0, 0.35]}, "top_over_the_lowest_form_eV": {"r²SCAN": 2.79}}, {"hop": 2, "between_forms": ["F", "B"], "atoms_that_move_A": [["B", 2.3]], "B_at_the_top": {"height_A": -0.93, "neighbours_A": {"W": [2.07, 2.12, 2.13], "Ti": [2.23, 2.4], "N": [2.49, 2.6]}, "next_atom_beyond_those_A": 2.85, "Voronoi_volume_A3": 12.1, "Bader_charge_e": -0.97}, "top_over_its_two_ends_eV": {"r²SCAN": [0.25, 2.17]}, "top_over_the_lowest_form_eV": {"r²SCAN": 2.96}}, {"hop": 3, "between_forms": ["C", "E"], "atoms_that_move_A": [["B", 1.59]], "B_at_the_top": {"height_A": -0.91, "neighbours_A": {"W": [2.03, 2.1, 2.13, 2.36], "Ti": [2.14]}, "next_atom_beyond_those_A": 2.71, "Voronoi_volume_A3": 11.7, "Bader_charge_e": -1.04}, "top_over_its_two_ends_eV": {"r²SCAN": [0.71, 0.53]}, "top_over_the_lowest_form_eV": {"r²SCAN": 2.97}}, {"hop": 4, "between_forms": ["F", "D"], "atoms_that_move_A": [["B", 1.6]], "B_at_the_top": {"height_A": -0.91, "neighbours_A": {"W": [2.02, 2.1, 2.11, 2.3], "Ti": [2.11]}, "next_atom_beyond_those_A": 2.72, "Voronoi_volume_A3": 11.5, "Bader_charge_e": -1.05}, "top_over_its_two_ends_eV": {"r²SCAN": [0.52, 0.91]}, "top_over_the_lowest_form_eV": {"r²SCAN": 3.23}}], "lowest_route_along_[010]": {"hops_in_a_repeat": 8, "repeat_A": {"[010]": 6.34, "[-100]": 6.34}, "highest_hop": 4, "migration_barrier_eV": {"r²SCAN": 3.23, "PBEsol": 3.25, "RPBE": 2.97}}, "lowest_route_along_[-100]": {"hops_in_a_repeat": 8, "repeat_A": {"[010]": 6.34, "[-100]": 6.34}, "highest_hop": 4, "migration_barrier_eV": {"r²SCAN": 3.23, "PBEsol": 3.25, "RPBE": 2.97}}}], "result": {"in the perfect crystal": {"carried_in_r²SCAN_by": "B as an interstitial", "activation_energy_eV": {"r²SCAN": 1.7, "PBEsol": 1.6, "RPBE": 1.57}}, "along [010]": {"carried_in_r²SCAN_by": "B as an interstitial", "activation_energy_eV": {"r²SCAN": 3.23, "PBEsol": 3.25, "RPBE": 2.97}}, "along [-100]": {"carried_in_r²SCAN_by": "B as an interstitial", "activation_energy_eV": {"r²SCAN": 3.23, "PBEsol": 3.25, "RPBE": 2.97}}, "segregation_energy_eV_negative_if_bound": {"r²SCAN": -4.18, "PBEsol": -4.18, "RPBE": -3.8}, "easiest_top_over_the_lowest_state_in_the_perfect_crystal_eV": {"r²SCAN": -0.96, "PBEsol": -0.93, "RPBE": -0.83}, "easiest_direction_less_the_perfect_crystal_eV": {"r²SCAN": 1.53, "PBEsol": 1.64, "RPBE": 1.4}, "agreement": "The methods agree on the sign. In r²SCAN, PBEsol and RPBE the activation energy is higher along the interface. They span 0.24 eV, or 15% of the largest.", "with_the_segregation_energy_counted": {"about": "That difference plus the segregation energy is the change in the activation energy of the flux of B, while it's dilute and in equilibrium with the perfect crystal. A strongly bound one soon fills its sites, and then gains less.", "easiest_direction_less_the_perfect_crystal_eV": {"r²SCAN": -2.66, "PBEsol": -2.54, "RPBE": -2.4}, "agreement": "The methods agree on the sign. In r²SCAN, PBEsol and RPBE that flux has a lower activation energy along the interface. They span 0.26 eV, or 10% of the largest."}, "log10_rates": {"about": "The common logarithm of (kT/h) exp(−E/kT), per second, with that activation energy as E. The prefactor is assumed, and entropies and correlation are left out, so it may be off by a few powers of ten.", "at_100_C": {"easiest direction": {"r²SCAN": -30.7, "PBEsol": -31.0, "RPBE": -27.2, "spread": 3.8}, "perfect crystal": {"r²SCAN": -10.1, "PBEsol": -8.7, "RPBE": -8.3, "spread": 1.8}}, "at_400_C": {"easiest direction": {"r²SCAN": -11.0, "PBEsol": -11.2, "RPBE": -9.1, "spread": 2.1}, "perfect crystal": {"r²SCAN": 0.4, "PBEsol": 1.2, "RPBE": 1.4, "spread": 1.0}}}}, "structures": {"of": "B as an interstitial, at the interface, relaxed in r²SCAN", "cell_A": [[6.3378, 6.3378, 0.0], [-6.3378, 6.3378, 0.0], [-0.3245, -0.1591, 23.2528]], "interface_at_z_A": 11.63, "symbols": "W W W W W W W W Ti N Ti N Ti N Ti N Ti N Ti N Ti N Ti N Ti N W W W W W W W W W W W W W W W W W W W W W W W W W W W W W W W W W W W W W W W W W W W W W W W W W W W W W W W W W W W W W W W Ti N Ti N Ti N Ti N Ti N Ti N Ti N Ti N Ti N Ti N Ti N Ti N Ti N Ti N Ti N Ti N Ti N Ti N Ti N Ti N Ti N Ti N Ti N Ti N Ti N Ti N Ti N B", "lowest_form_A": [[5.82, -5.66, 21.23], [5.84, -2.35, 21.23], [2.57, -2.35, 21.23], [2.66, 0.99, 21.28], [9.19, -2.43, 21.35], [8.93, 0.67, 21.23], [5.76, 1.0, 21.26], [5.55, 3.93, 21.37], [6.41, -4.27, 19.05], [-0.03, -0.02, 19.1], [2.07, -0.14, 19.0], [2.14, -2.21, 19.09], [4.22, -2.2, 18.96], [4.22, -4.28, 18.87], [10.56, -0.16, 19.13], [4.22, 4.1, 19.36], [6.41, 4.2, 19.0], [6.3, 1.95, 19.12], [8.38, 2.06, 19.04], [8.47, -0.02, 19.1], [8.36, -2.13, 18.97], [2.14, 1.96, 19.13], [4.22, 2.05, 19.14], [4.22, -0.14, 18.91], [6.37, -0.15, 19.0], [6.3, -2.21, 19.07], [7.35, -3.93, 22.76], [7.36, -0.77, 22.75], [4.2, -0.76, 22.72], [4.2, 2.38, 22.9], [10.54, -0.74, 22.84], [4.2, -3.94, 22.72], [7.39, 2.41, 22.76], [1.05, -0.77, 22.76], [9.26, -2.17, 1.15], [9.27, 1.0, 1.13], [6.12, 0.97, 1.14], [6.12, 4.16, 1.16], [6.11, -5.34, 1.13], [6.1, -2.18, 1.12], [2.95, -2.18, 1.12], [2.93, 0.97, 1.14], [10.86, -0.57, 2.72], [4.52, -3.75, 2.68], [7.69, 2.58, 2.7], [1.35, -0.58, 2.71], [7.68, -3.76, 2.7], [7.68, -0.58, 2.7], [4.52, -0.59, 2.68], [4.52, 2.58, 2.74], [9.27, 1.01, 4.29], [2.93, -2.16, 4.28], [6.1, 4.18, 4.3], [6.1, -5.33, 4.28], [6.1, -2.16, 4.28], [6.1, 1.01, 4.28], [2.93, 1.01, 4.3], [9.27, -2.16, 4.29], [4.51, -3.73, 5.85], [4.51, -0.56, 5.85], [1.34, -0.56, 5.88], [7.68, -3.74, 5.86], [7.68, -0.56, 5.86], [7.67, 2.61, 5.87], [4.51, 2.61, 5.9], [10.84, -0.56, 5.88], [6.11, -2.14, 7.44], [6.09, 1.03, 7.43], [2.92, 1.03, 7.46], [9.26, -2.14, 7.44], [9.24, 1.05, 7.45], [2.92, -2.14, 7.43], [6.08, 4.2, 7.45], [6.1, -5.3, 7.44], [7.64, -0.56, 9.04], [7.64, 2.66, 9.06], [4.5, 2.61, 9.1], [10.82, -0.51, 9.02], [4.54, -3.68, 9.01], [4.54, -0.57, 8.98], [1.33, -0.56, 9.07], [7.67, -3.7, 9.07], [9.16, 1.19, 10.55], [3.22, -2.12, 10.53], [6.02, 4.29, 10.59], [6.03, -5.17, 10.55], [6.05, 0.83, 10.54], [2.89, 0.9, 10.56], [9.18, -2.06, 10.56], [6.42, 2.05, 12.81], [6.3, -0.07, 12.55], [8.34, -0.17, 12.66], [8.49, -2.22, 12.62], [4.28, 3.96, 12.83], [4.23, 2.0, 12.81], [4.24, -0.15, 12.69], [4.16, -2.21, 12.52], [6.32, -2.23, 12.52], [6.29, -4.4, 12.58], [2.01, 2.08, 12.69], [2.16, -0.05, 12.67], [2.04, -2.29, 12.82], [8.51, 1.92, 12.68], [4.24, -4.25, 12.65], [10.61, -0.2, 12.88], [0.13, -0.19, 12.79], [6.34, 4.09, 12.72], [6.32, -0.12, 14.76], [6.34, -2.23, 14.68], [8.46, -2.21, 14.8], [2.1, 2.01, 14.83], [4.2, 1.94, 14.82], [4.24, -0.13, 14.79], [4.22, -2.21, 14.73], [4.24, -4.33, 14.77], [6.32, -4.34, 14.73], [0.01, -0.11, 14.86], [2.16, -0.08, 14.81], [2.12, -2.23, 14.83], [8.51, 1.94, 14.8], [8.44, -0.13, 14.81], [10.56, -0.11, 14.8], [4.22, 4.1, 14.9], [6.33, 4.12, 14.87], [6.34, 1.99, 14.86], [6.32, -2.23, 16.88], [6.35, -4.32, 16.91], [2.13, 2.01, 16.98], [2.11, -0.1, 16.92], [4.23, -0.06, 16.95], [4.23, -2.22, 16.88], [4.24, -4.36, 16.97], [10.56, -0.12, 16.96], [-0.02, -0.07, 16.97], [6.33, 4.12, 16.96], [2.13, -2.23, 16.91], [8.44, 2.0, 16.93], [8.47, -0.08, 16.97], [8.44, -2.22, 16.92], [4.22, 4.11, 17.03], [4.22, 2.02, 16.98], [6.3, 1.99, 16.97], [6.34, -0.11, 16.9], [10.73, -0.37, 11.42]], "top_of_the_easiest_route_A": [[5.82, -5.66, 21.23], [5.84, -2.35, 21.23], [2.57, -2.35, 21.23], [2.66, 0.99, 21.28], [9.19, -2.43, 21.35], [8.93, 0.67, 21.23], [5.76, 1.0, 21.26], [5.55, 3.93, 21.37], [6.41, -4.27, 19.05], [-0.03, -0.02, 19.1], [2.07, -0.14, 19.0], [2.14, -2.21, 19.09], [4.22, -2.2, 18.96], [4.22, -4.28, 18.87], [10.56, -0.16, 19.13], [4.22, 4.1, 19.36], [6.41, 4.2, 19.0], [6.3, 1.95, 19.12], [8.38, 2.06, 19.04], [8.47, -0.02, 19.1], [8.36, -2.13, 18.97], [2.14, 1.96, 19.13], [4.22, 2.05, 19.14], [4.22, -0.14, 18.91], [6.37, -0.15, 19.0], [6.3, -2.21, 19.07], [7.36, -3.96, 22.75], [7.38, -0.81, 22.74], [4.22, -0.79, 22.71], [4.22, 2.35, 22.89], [10.55, -0.76, 22.83], [4.22, -3.97, 22.71], [7.4, 2.38, 22.75], [1.06, -0.8, 22.74], [9.29, -2.23, 1.14], [9.3, 0.94, 1.11], [6.14, 0.92, 1.12], [6.15, 4.1, 1.14], [6.14, -5.4, 1.11], [6.12, -2.24, 1.1], [2.97, -2.24, 1.1], [2.95, 0.91, 1.12], [10.89, -0.66, 2.7], [4.56, -3.83, 2.66], [7.73, 2.5, 2.68], [1.39, -0.67, 2.67], [7.72, -3.84, 2.67], [7.72, -0.67, 2.67], [4.56, -0.67, 2.65], [4.56, 2.5, 2.71], [9.32, 0.9, 4.26], [2.98, -2.27, 4.25], [6.14, 4.07, 4.27], [6.15, -5.44, 4.25], [6.15, -2.27, 4.25], [6.15, 0.9, 4.26], [2.98, 0.9, 4.26], [9.32, -2.27, 4.26], [4.57, -3.87, 5.8], [4.57, -0.69, 5.78], [1.39, -0.7, 5.83], [7.75, -3.87, 5.81], [7.76, -0.69, 5.82], [7.74, 2.47, 5.85], [4.57, 2.47, 5.86], [10.91, -0.7, 5.86], [6.2, -2.3, 7.36], [6.19, 0.89, 7.4], [2.97, 0.87, 7.42], [9.35, -2.3, 7.41], [9.34, 0.87, 7.44], [2.98, -2.32, 7.37], [6.14, 4.02, 7.41], [6.14, -5.46, 7.4], [7.79, -0.73, 9.01], [7.79, 2.46, 9.06], [4.57, 2.41, 9.07], [10.94, -0.74, 9.07], [4.6, -3.84, 8.94], [4.65, -0.75, 8.77], [1.35, -0.77, 8.96], [7.71, -3.86, 8.94], [9.47, 0.89, 10.56], [3.32, -2.24, 10.53], [6.18, 3.98, 10.52], [6.16, -5.14, 10.56], [6.3, 0.72, 10.58], [2.53, 0.68, 10.66], [9.18, -2.39, 10.52], [6.29, 2.13, 12.85], [6.33, 0.02, 12.66], [8.37, -0.12, 12.73], [8.46, -2.18, 12.58], [4.24, 4.21, 12.8], [4.23, 2.1, 12.92], [4.24, 0.0, 12.8], [4.13, -2.16, 12.61], [6.29, -2.16, 12.62], [6.28, -4.31, 12.56], [2.04, 2.14, 12.76], [2.11, 0.01, 12.72], [2.02, -2.19, 12.81], [8.42, 2.05, 12.76], [4.21, -4.22, 12.7], [10.48, -0.01, 12.69], [0.0, -0.11, 12.8], [6.3, 4.18, 12.68], [6.3, -0.06, 14.79], [6.31, -2.17, 14.72], [8.43, -2.17, 14.81], [2.07, 2.06, 14.86], [4.17, 2.07, 14.88], [4.2, -0.06, 14.86], [4.19, -2.17, 14.76], [4.21, -4.28, 14.79], [6.3, -4.28, 14.75], [-0.03, -0.05, 14.84], [2.11, -0.02, 14.81], [2.09, -2.17, 14.84], [8.47, 2.02, 14.81], [8.42, -0.07, 14.83], [10.52, -0.02, 14.79], [4.2, 4.18, 14.88], [6.3, 4.17, 14.87], [6.32, 2.05, 14.89], [6.31, -2.2, 16.89], [6.33, -4.29, 16.92], [2.12, 2.04, 17.0], [2.09, -0.07, 16.93], [4.22, -0.02, 16.96], [4.22, -2.19, 16.89], [4.22, -4.34, 16.96], [10.55, -0.09, 16.96], [-0.05, -0.04, 16.95], [6.32, 4.15, 16.96], [2.11, -2.2, 16.92], [8.43, 2.04, 16.94], [8.47, -0.05, 16.97], [8.44, -2.18, 16.92], [4.21, 4.15, 17.03], [4.21, 2.06, 17.01], [6.29, 2.03, 16.99], [6.33, -0.08, 16.92], [4.42, -0.23, 10.71]]}, "run_times": ["search for forms and paths on the learned potential PET-MAD, 16 runs (128 to 144 atoms): 3 to 889 s each on 8 vCPUs (AMD EPYC, Intel Xeon).", "search for forms and paths on the learned potential PET-MAD (144 atoms): 3,827 s on 16 vCPUs (AMD EPYC).", "r²SCAN relaxations of forms, paths and saddles in the DFT code, 35 runs (128 to 144 atoms): 240 to 5,252 s each on 8 vCPUs (AMD EPYC, Intel Xeon).", "r²SCAN single point, with a search for lower electronic states, in the DFT code, 4 runs (128 to 143 atoms): 35 to 46 s each on one H100.", "PBEsol stresses of the perfect crystal, for its lattice, in the DFT code (1 atoms): 4 s on 16 vCPUs (AMD EPYC).", "PBEsol single point, with a search for lower electronic states, in the DFT code, 6 runs (128 to 144 atoms): 16 to 43 s each on one H100.", "RPBE stresses of the perfect crystal, for its lattice, in the DFT code (1 atoms): 5 s on 16 vCPUs (AMD EPYC).", "RPBE single point, with a search for lower electronic states, in the DFT code, 6 runs (128 to 144 atoms): 18 to 36 s each on one H100.", "r²SCAN single point, with a search for lower electronic states, in the DFT code, 12 runs (128 to 144 atoms): 666 to 1,116 s each on 16 vCPUs (AMD EPYC, Intel Xeon).", "PBEsol single point, with a search for lower electronic states, in the DFT code, 2 runs (128 to 143 atoms): 151 to 383 s each on 16 vCPUs (Intel Xeon).", "RPBE single point, with a search for lower electronic states, in the DFT code, 2 runs (128 to 143 atoms): 161 to 358 s each on 16 vCPUs (AMD EPYC 9R45, Intel Xeon)."]}